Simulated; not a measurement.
{"material": "amorphous Si₅₉Ta₃₆Sr₅ oxynitride with 22% N", "family": "silicate, aluminate and oxynitride glasses", "design": {"Al": 0, "Mg": 0, "Sr": 5, "La": 0, "Y": 0, "Sc": 0, "Ta": 36, "Ti": 0, "nitrogen": 22}, "nominal_atomic_percent": {"Si": 20.21, "Ta": 12.33, "Sr": 1.71, "O": 51.28, "N": 14.46}, "method": "One small cell of this glass, which a learned potential quenched from the melt. r²SCAN in the DFT code relaxed the atoms without spin, in a cell whose volume the potential had set, and HSE06 was run on the result. A gap lies between a cell's highest filled and lowest empty levels at Γ, so tail and defect states count. The formation energy is from the elements' crystals and O₂ and N₂ molecules, with no correction. The quench is many orders of magnitude faster than any real melt's, and the glass has no hydrogen or pores, so a deposited film may be denser or lighter. This composition may crystallise, unmix or lose nitrogen when it is really melted.", "check_against_measurements": "None of these values has been checked against measurements.", "atoms_in_the_cell": {"N": 12, "O": 42, "Si": 17, "Sr": 1, "Ta": 10}, "shows_crystalline_order": false, "formation_energy_ev_per_atom": -2.44, "r2scan_gap_ev": 2.441, "hse06_gap_ev": 3.353, "relaxation": {"converged": true, "steps": 11, "energy_change_ev": -0.453, "largest_force_left_ev_per_angstrom": 0.058}, "structure_from_the_learned_potential": {"cubic_cell_side_angstrom": 10.634, "positions_angstrom": {"N": [[7.038, 2.565, 8.823], [1.706, 5.097, 4.109], [6.652, 10.056, 3.202], [9.716, 10.17, 9.19], [2.18, 3.286, 6.794], [2.041, 2.495, 10.146], [6.534, 2.258, 3.137], [8.543, 4.87, 9.719], [5.405, 4.755, 1.906], [5.035, 7.692, 4.666], [7.722, 3.461, 0.942], [3.035, 4.474, 0.606]], "O": [[8.638, 1.148, 7.278], [0.617, 4.978, 9.935], [0.424, 7.264, 2.775], [6.383, 0.894, 5.563], [4.65, 2.342, 10.153], [2.894, 0.356, 8.106], [10.579, 2.842, 5.401], [4.716, 3.862, 4.443], [8.39, 0.819, 1.599], [8.788, 6.167, 2.021], [10.309, 4.303, 7.625], [6.444, 7.131, 2.079], [0.672, 3.595, 1.671], [1.089, 8.788, 7.621], [2.795, 6.975, 8.81], [6.851, 9.661, 0.449], [8.884, 8.899, 2.135], [1.627, 9.239, 10.038], [5.599, 7.135, 8.291], [9.462, 2.135, 9.754], [3.638, 8.567, 6.762], [4.292, 0.823, 3.993], [8.035, 7.149, 4.386], [3.033, 6.558, 2.338], [3.682, 2.071, 1.887], [7.214, 4.721, 3.814], [9.788, 5.07, 4.116], [2.306, 7.668, 4.618], [6.652, 10.009, 8.223], [5.904, 4.689, 9.773], [9.348, 2.623, 3.048], [4.928, 2.028, 7.721], [9.999, 6.827, 8.447], [2.213, 2.62, 4.034], [4.608, 6.562, 0.224], [10.228, 7.686, 0.3], [1.812, 0.406, 2.69], [0.451, 1.722, 7.823], [4.119, 4.112, 8.384], [7.251, 7.175, 10.258], [4.425, 9.132, 9.62], [3.549, 5.901, 6.109]], "Si": [[2.951, 1.373, 3.198], [5.894, 3.883, 3.284], [1.815, 6.68, 3.437], [5.939, 0.848, 3.957], [3.48, 2.809, 0.505], [7.993, 2.335, 2.182], [7.671, 10.006, 1.799], [1.4, 3.994, 0.268], [0.454, 3.1, 6.891], [9.712, 1.051, 8.504], [3.647, 7.486, 5.552], [4.006, 5.614, 1.439], [9.966, 5.278, 8.927], [8.221, 3.219, 9.944], [8.426, 5.747, 3.655], [5.488, 3.227, 9.001], [9.779, 7.539, 1.809]], "Sr": [[0.406, 0.581, 0.828]], "Ta": [[3.016, 4.262, 5.234], [0.277, 3.592, 3.656], [10.632, 8.538, 9.193], [6.479, 8.06, 3.647], [2.923, 2.202, 8.298], [6.738, 1.076, 7.428], [2.821, 9.046, 8.438], [4.341, 6.005, 9.031], [7.056, 5.521, 0.634], [6.228, 8.656, 9.546]]}}, "structure_relaxed_by_dft": {"cubic_cell_side_angstrom": 10.634, "positions_angstrom": {"N": [[7.032, 2.618, 8.76], [1.723, 5.089, 4.15], [6.649, 10.025, 3.229], [9.689, 10.12, 9.186], [2.181, 3.258, 6.856], [2.071, 2.562, 10.128], [6.546, 2.228, 3.152], [8.559, 4.848, 9.76], [5.398, 4.73, 1.914], [5.092, 7.72, 4.683], [7.699, 3.377, 0.919], [3.094, 4.586, 0.493]], "O": [[8.559, 1.087, 7.299], [0.618, 5.035, 9.899], [0.427, 7.266, 2.796], [6.322, 0.855, 5.566], [4.631, 2.387, 10.068], [2.837, 0.385, 8.157], [10.597, 2.839, 5.397], [4.739, 3.868, 4.457], [8.391, 0.77, 1.604], [8.807, 6.138, 2.014], [10.261, 4.24, 7.645], [6.472, 7.072, 2.116], [0.776, 3.712, 1.67], [1.078, 8.776, 7.61], [2.769, 7.014, 8.826], [6.848, 9.621, 0.474], [8.846, 8.844, 2.178], [1.606, 9.207, 10.024], [5.521, 7.14, 8.399], [9.434, 2.082, 9.733], [3.625, 8.553, 6.774], [4.28, 0.82, 3.936], [8.1, 7.074, 4.419], [3.029, 6.534, 2.383], [3.689, 2.177, 1.876], [7.265, 4.661, 3.766], [9.84, 5.019, 4.068], [2.324, 7.72, 4.603], [6.577, 10.019, 8.259], [5.876, 4.729, 9.846], [9.401, 2.592, 2.975], [4.905, 2.043, 7.69], [9.953, 6.822, 8.421], [2.263, 2.65, 4.052], [4.62, 6.682, 0.301], [10.232, 7.71, 0.322], [1.803, 0.503, 2.647], [0.381, 1.656, 7.784], [4.188, 4.2, 8.32], [7.242, 7.15, 10.259], [4.388, 9.175, 9.685], [3.551, 5.919, 6.027]], "Si": [[2.965, 1.422, 3.157], [5.901, 3.866, 3.282], [1.81, 6.687, 3.471], [5.921, 0.814, 3.939], [3.511, 2.899, 0.486], [7.987, 2.289, 2.171], [7.664, 9.969, 1.84], [1.433, 4.071, 0.224], [0.453, 3.054, 6.91], [9.672, 1.0, 8.494], [3.669, 7.521, 5.521], [4.045, 5.66, 1.477], [9.942, 5.286, 8.904], [8.217, 3.186, 9.938], [8.468, 5.709, 3.648], [5.508, 3.311, 8.971], [9.777, 7.516, 1.816]], "Sr": [[0.44, 0.53, 0.788]], "Ta": [[3.039, 4.257, 5.258], [0.307, 3.53, 3.635], [10.619, 8.505, 9.184], [6.554, 8.017, 3.678], [2.996, 2.214, 8.316], [6.687, 1.056, 7.41], [2.765, 9.053, 8.413], [4.268, 6.024, 9.151], [7.082, 5.527, 0.589], [6.145, 8.679, 9.597]]}}, "run_times": ["a learned potential's quench at 7 K/ps in LAMMPS, 4 melts to a run, 4 runs (397 to 402 atoms): 2,907 to 3,449 s each on 4 vCPUs (AMD EPYC, Intel Xeon).", "a learned potential's quench of 6 small cells in LAMMPS (82 atoms): 190 s on 4 vCPUs (AMD EPYC).", "r²SCAN relaxation, 6 runs (81 to 82 atoms): 50 to 125 s each on 16 vCPUs (Intel Xeon).", "r²SCAN single point, 6 runs (81 to 82 atoms): 7 to 15 s each on 16 vCPUs (Intel Xeon).", "HSE06 single point, 6 runs (81 to 82 atoms): 20 to 38 s each on 16 vCPUs (Intel Xeon)."]}